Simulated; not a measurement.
{"film": "amorphous InGaZnO₄ of low density (4.75 g/cm³)", "defect": "an added N₂ molecule", "series": "N₂ molecules in amorphous InGaZnO₄ of low density (4.75 g/cm³), from site to site", "method": "Plane-wave PAW DFT in our DFT code, at the one k-point (¼, ¼, ¼) and at the film's own fixed lattice. r²SCAN found the structures, with the middle of a smooth cutoff at 330 eV in the searches and then at 540 eV. HSE06, DD-PBE0 and HISS are single points at those structures, at 510 eV. DD-PBE0 has 1/ε∞ = 0.337 of exact exchange, by the film's calculated ε∞, and HISS is a double range-separated hybrid. An even number of electrons was relaxed without spin, and then tested for a lower magnetic state in r²SCAN, but not in the hybrids. \"HSE06, relaxed\" is no single point, but has each structure converged again in HSE06. At each charge DFT relaxed starting structures about the site. Where a first round of those gave a form of the wanted sort, with an even number of electrons, a learned potential proposed more. The lowest form of that sort was taken, which needn't be the lowest in the cell. Where hops were searched, it then settled, step by step, into any lower minimum that it reaches with its charge kept, either over less than 0.2 eV or, if that minimum is no hop away, by a way no higher than its lowest hop. The film wasn't annealed about it. Only whole, neutral N₂ was searched. The first starts lay within about 3.5 Å of the chosen O, and were followed wherever they relaxed to. No dispersion correction was added, which would lower a molecule's energy in the film. Its turning and rattling are treated as harmonic vibrations, which is crude in a wide void. A formation energy counts from the free molecule at rest. The edges are from a 2×2×2 mesh through Γ. Electrons that spread over more than a quarter of the atoms are the band's, and give no value. Atoms' charges and spins, lengths and harmonic wavenumbers are r²SCAN's, the last with all but the defect's own atoms held. A free energy adds the ideal gases, those atoms' modes and an O₂'s spin states, less the chosen O's three modes for each O of the film that those atoms include or replace, and no other change in the film's vibrations or edges. To see whether the glass itself had relaxed, each of r²SCAN's forms was undone and relaxed, which can miss a gain. A form one hop away wasn't, and may include one. It's the end of a hop that was recorded, and others may end lower. In, Ga and Zn count as bonded to O, F or N within 2.65, 2.35 and 2.5 Å, and to Cl within 0.35 more. Two anions are bonded within 2.1 Å, or 2.3 with Cl. A metal's count of O leaves out an added O₂. Its bond to O is broken or made if it passes that length by 0.15 Å on both sides. Coordinates are in Å from the middle of the defect's anions, or from the O that has most of a lone hole, as are a form's distances to the chosen site and to other forms. The film's change leaves out any atom that is added or taken out, with its bonds.", "film's_making": "The film is modelled by 8 cubic, periodic and stoichiometric cells of 168 atoms, with no surface and no hydrogen of their own. A learned potential cooled each from a melt, at 10 K/ps from 1,900 to 700 K, in a swollen box that it then released, which left it less dense, with wider voids. r²SCAN relaxed the cells to zero pressure, though a cube keeps a shear stress of about 1 GPa, and aged them: it put a vacancy (neutral, and +2) or a proton at each O, or a hydride beside each metal atom, relaxed, undid that and relaxed again, and kept any form that was over 0.04 eV lower with no O–O or metal–metal bond. A wider search can still find lower ones. A sputtered or ALD film isn't made so, and its structure may differ.", "known_errors": "At 30 sites of ten such defects in three compositions, r²SCAN's search was repeated with up to twice the starts and other random shakes. Of their 55 forms, 51 kept their energy within 0.05 eV. The other four differed by 0.3 to 0.5 eV (20 to 35% of r²SCAN's mean gap), two each way, so a search can miss a lower form. In cells four times as large, relaxed again in r²SCAN at the lower cutoff and with no new search, 55 formation energies moved by 0.13 eV, and 39 levels by 0.12 (root mean squares; both about 9% of that gap). Those of charged added O, of two holes and of two trapped electrons moved by up to 0.5. At the same structures, 16 r²SCAN levels differed in VASP by 0.04 eV, and 47 formation energies by 0.08 (root mean squares; 3 and 6% of that gap).", "lab_check": "No energy or level of this defect in an amorphous film was compared with a measurement, so those and their trends with composition are unchecked.", "cell": {"atoms": "In24 Ga24 Zn24 O96", "side_Å": 13.65, "film's_density_g/cm³": 4.75}, "site": "cell 3, site 98, an O that was chosen beside its cell's widest void", "cell's_gap_eV": {"r²SCAN": 1.5, "HSE06": 2.6, "DD-PBE0": 4.14, "HISS": 3.46, "HSE06, relaxed": 2.64}, "charges": [{"charge": "0", "starting_structures": "27", "it_is": "an N₂ molecule", "bonds": ["N–N at 1.093 Å"], "its_anions": [{"atom": "N", "its_metals_(and_how_many_O_each_has)": "none", "Bader_charge_e": 0.03}, {"atom": "N", "its_metals_(and_how_many_O_each_has)": "none", "Bader_charge_e": -0.04}], "from_the_chosen_site_Å": 4.87, "film's_change": {"furthest_move": "Zn by 0.12 Å"}, "atoms_within_3.5_Å_xyz": "N -0.20 0.48 -0.18; N 0.20 -0.48 0.18; O -1.30 -0.20 -3.03; Zn 0.78 -2.74 1.79", "its_own_atoms'_wavenumbers_cm⁻¹": [2423, 121, 104, 63, 44, 39], "formation_energy_eV": {"r²SCAN": -0.17, "HSE06": -0.04, "DD-PBE0": -0.04, "HISS": -0.06}, "to_add_for_a_free_energy_eV": {"against": "1 bar of N₂", "100 °C": 0.44}}], "notes": ["At charge 0, relaxing in HSE06 led to another structure, with a move of 0.9 Å, so that has no value."], "note_on_the_runs": "A run of rough relaxations has up to four, with the time of all and the steps of the longest.", "run_times": ["rough r²SCAN relaxations of a search, in our DFT code, 8 runs (168 to 170 atoms): 73 to 1,858 s each on 4 vCPUs (AMD EPYC, Intel Xeon).", "relaxations with a learned potential, and not DFT (170 atoms): 5 s on one shared H100.", "r²SCAN relaxation and single point, in our DFT code, 2 runs (168 to 170 atoms): 251 to 887 s each on 8 vCPUs (AMD EPYC, Intel Xeon).", "single points in HSE06, DD-PBE0, HISS, with the search for lower states, in our DFT code (170 atoms): 46 s on one H100.", "HSE06 relaxation and single point, in our DFT code (170 atoms): 26 s on one H100.", "r²SCAN force constants by finite differences, in our DFT code, 2 runs (168 to 170 atoms): 277 to 1,372 s each on 8 vCPUs (AMD EPYC, Intel Xeon).", "the molecule N₂ in each method, with its modes, in our DFT code (2 atoms): 230 s on 8 vCPUs (AMD EPYC).", "rough r²SCAN relaxations of a search, in our DFT code (168 atoms): 65 s on 8 vCPUs (AMD EPYC).", "single points in HSE06, DD-PBE0, HISS, with the search for lower states, in our DFT code (168 atoms): 40 s on one H200.", "HSE06 relaxation and single point, in our DFT code (168 atoms): 25 s on one H200.", "single points in r²SCAN, HSE06, DD-PBE0, HISS, with the search for lower states, in our DFT code (168 atoms): 146 s on one H200.", "single points in HSE06, with the search for lower states, in our DFT code (168 atoms): 39 s on one H200."]}